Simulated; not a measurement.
{"property": "segregation of a dopant, solute or vacancy to a planar fault", "host": "BN", "host_structure": "zinc-blende", "fault": "coherent twin boundary on (1 1 1)", "guest": "Ga on a site of B, neutral", "series": ["Guests on sites of B at the coherent twin boundary on (1 1 1) in zinc-blende BN"], "definition": "A segregation energy is that of the cell with the guest at a site, less that with it at the reference, 7.6 Å from the fault's middle. A negative one means that the fault binds the guest. The twin is a rotated one, which keeps the crystal's polarity. The record is for this charge alone, which needn't be the stable one.", "method": "r²SCAN, with plane waves and PAW, in a fixed periodic cell of 384 sites, in which the faults lie 17 Å apart and the guest 8.8 Å from its images. The learned potential PET-MAD, which knows no charge, relaxed 24 starts, with the guest or its neighbours pushed off each site. r²SCAN relaxed every atom, from each ideal site, shaken and without symmetry. The plane waves faded out smoothly about a cutoff of 510 eV, with Gaussian smearing of 0.01 eV, and energies are taken to zero width. The k-mesh was 3×3×1, shifted off Γ. The DFT code's search for lower electronic states ran on each final structure, and included magnetic ones. HSE06 and PBEsol repeated the main sites as single points on r²SCAN's structures, at 480 and 480 eV. The structures were scaled by 0.999 for PBEsol, which brings the pure host to that functional's own volume. There is no spin–orbit coupling, and no vibration or temperature. Neighbours are listed out to 1.91 Å, or to 1.22 times the nearest one's distance if that is more.", "known_errors": "No segregation energy has been checked against a measurement. Wider or longer cells moved ten guests' energies by 0.003 eV (3%) on average, and at most by 0.019. A search with about three times the starts, and harder shakes, changed one of 32 cases drawn at random by over 0.01 eV: an interstitial H, by 0.08. None of those guests had a lone pair.", "segregation_energy_on_the_site_nearest_the_fault's_middle_eV": {"r2SCAN": -0.153, "HSE06": -0.148, "PBEsol": -0.148}, "agreement": "The methods agree on the sign. They span 0.005, or 3% of their mean size.", "lowest_site_near_the_fault": {"height_ang": 1.31, "segregation_energy_eV": {"r2SCAN": -0.156, "HSE06": -0.154, "PBEsol": -0.139}}, "sites": [{"height_ang": -0.79, "segregation_energy_eV": {"r2SCAN": -0.153, "HSE06": -0.148, "PBEsol": -0.148}, "r2SCAN": {"without_the_guest": {"stacking": "hexagonal", "neighbours_ang": "3 N at 1.564, 1 N at 1.576", "bader_charge_e": 2.26}, "neighbours_ang": "4 N at 1.790", "move_off_the_site_ang": 0.01, "bader_charge_e": 1.72, "gap_on_a_mesh_that_misses_the_band_edges_eV": 5.38}}, {"height_ang": 1.31, "segregation_energy_eV": {"r2SCAN": -0.156, "HSE06": -0.154, "PBEsol": -0.139}, "r2SCAN": {"without_the_guest": {"stacking": "cubic", "neighbours_ang": "4 N at 1.564", "bader_charge_e": 2.27}, "neighbours_ang": "4 N at 1.793", "move_off_the_site_ang": 0.01, "bader_charge_e": 1.74, "gap_on_a_mesh_that_misses_the_band_edges_eV": 5.38}}, {"height_ang": -2.88, "segregation_energy_eV": {"r2SCAN": 0.017}, "r2SCAN": {"without_the_guest": {"stacking": "cubic", "neighbours_ang": "4 N at 1.563", "bader_charge_e": 2.26}, "neighbours_ang": "4 N at 1.786", "move_off_the_site_ang": 0.0, "bader_charge_e": 1.72, "gap_on_a_mesh_that_misses_the_band_edges_eV": 5.36}}, {"height_ang": 3.39, "segregation_energy_eV": {"r2SCAN": -0.003}, "r2SCAN": {"without_the_guest": {"stacking": "cubic", "neighbours_ang": "4 N at 1.563", "bader_charge_e": 2.26}, "neighbours_ang": "4 N at 1.787", "move_off_the_site_ang": 0.01, "bader_charge_e": 1.72, "gap_on_a_mesh_that_misses_the_band_edges_eV": 5.39}}, {"height_ang": -7.04, "segregation_energy_eV": {"r2SCAN": 0.0}, "r2SCAN": {"without_the_guest": {"stacking": "cubic", "neighbours_ang": "4 N at 1.563", "bader_charge_e": 2.26}, "neighbours_ang": "4 N at 1.787", "move_off_the_site_ang": 0.01, "bader_charge_e": 1.72, "gap_on_a_mesh_that_misses_the_band_edges_eV": 5.38}}, {"height_ang": 7.56, "role": "the reference", "stands_at_eV": 0.0, "r2SCAN": {"without_the_guest": {"stacking": "cubic", "neighbours_ang": "4 N at 1.563", "bader_charge_e": 2.26}, "neighbours_ang": "4 N at 1.787", "move_off_the_site_ang": 0.0, "bader_charge_e": 1.72, "gap_on_a_mesh_that_misses_the_band_edges_eV": 5.4}}], "change_in_the_fault's_energy_for_each_percent_of_those_sites_mJ_per_m2": {"about": "It's an estimate for dilute guests spread at random, with no segregation. One part sums the energies on the 4 atomic planes of B nearest the fault, and is uncertain by about 0.6, from the reference alone. The other is from the fault's own stress, as each per cent changes the lattice by +0.274%, taken as alike along all axes.", "r2SCAN": -4.5, "its_parts": {"from_the_sites": -8.4, "from_the_lattice": 3.9}}, "relaxation_volume_at_the_reference_from_the_cell's_pressure_r2SCAN_ang3": 9.7, "clean_fault_r2SCAN": {"energy_mJ_per_m2": 93.8, "expansion_along_the_normal_ang": 0.019, "volume_for_each_site_ang3": 5.89}, "perfect_crystal_r2SCAN": {"space_group": "F-43m (216)", "unstrained_cell_to_which_the_indices_refer": {"a_ang": 3.61, "b_ang": 3.61, "c_ang": 3.61, "alpha": 90.0, "beta": 90.0, "gamma": 90.0}, "bulk_modulus_at_fixed_shape_and_sites_GPa": 391, "unstrained_gap_eV": 5.0}, "structures_r2SCAN": {"about": "The atoms are those nearest the guest, in Å from it, with z along the fault's normal.", "cell_ang": [[7.657, -4.421, 0.0], [0.0, 8.842, 0.0], [0.0, 0.0, 33.382]], "at_a_height_of_-0.79_ang": ["Ga 0.000 0.000 0.000", "N 0.000 0.000 1.790", "N -1.454 0.840 -0.619", "N 0.000 -1.679 -0.619", "N 1.454 0.840 -0.619", "B 1.322 2.240 -0.031", "B 2.601 0.025 -0.031", "B -1.279 -2.265 -0.031", "B 1.279 -2.265 -0.031", "B -2.601 0.025 -0.031", "B -1.322 2.240 -0.031", "B 0.000 -1.489 2.149", "B 1.289 0.744 2.149", "B -1.289 0.744 2.149", "B -1.317 0.760 -2.142", "B 0.000 -1.520 -2.142", "B 1.317 0.760 -2.142"], "at_the_reference": ["Ga 0.000 0.000 0.000", "N 1.456 0.840 -0.607", "N 0.000 -1.681 -0.607", "N -1.456 0.840 -0.607", "N 0.000 0.000 1.788", "B 1.319 2.242 -0.021", "B 2.601 0.021 -0.021", "B -1.282 -2.263 -0.021", "B 1.282 -2.263 -0.021", "B -2.602 0.021 -0.021", "B -1.319 2.242 -0.021", "B -1.288 -0.743 2.143", "B 1.287 -0.743 2.143", "B 0.000 1.487 2.143", "B 1.317 0.761 -2.129", "B 0.000 -1.521 -2.129", "B -1.318 0.761 -2.129"]}, "run_times": ["r²SCAN relaxation of the perfect crystal, in the DFT code (2 atoms): 6 s on 8 vCPUs (AMD EPYC).", "r²SCAN relaxation of a fault, with single points of it and of the perfect crystal, in the DFT code (32 atoms): 139 s on 16 vCPUs (Intel Xeon).", "a search of a guest's sites and forms on the learned potential PET-MAD (384 atoms): 608 s on 16 vCPUs (AMD EPYC).", "r²SCAN runs of the wide cell without a guest, in the DFT code, 2 runs (384 atoms): 25 to 224 s each on 16 vCPUs (AMD EPYC).", "r²SCAN relaxation and single point of a guest at one site, in the DFT code, 6 runs (384 atoms): 470 to 981 s each on 16 vCPUs (AMD EPYC, Intel Xeon).", "HSE06 single points on r²SCAN's structures, in the DFT code (384 atoms): 106 s on one H100.", "PBEsol search for the perfect crystal's volume, in the DFT code (2 atoms): 4 s on 8 vCPUs (AMD EPYC).", "PBEsol single points on r²SCAN's structures, in the DFT code, 3 runs (384 atoms): 217 to 351 s each on 16 vCPUs (AMD EPYC, AMD EPYC 9755, Intel Xeon)."]}